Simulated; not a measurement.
{"series": "Crystals of Br, Mo and O", "what_changes": "the composition, and with it the structure", "about": "These values are gathered from the members' own records, and the series may have further members that aren't given here. A pair of members is compared in the methods that have both. The methods disagree on it if two put it in opposite orders, each by more than any stated margin, and it's otherwise too close to tell if one is within that margin. Signs are counted likewise. A percentage is null where the mean size is within the margin. Agreement between methods doesn't show that they're right.", "quantities": [{"quantity": "the static energy of formation from the elements, in eV an atom", "methods_and_checks": ["Plane-wave PAW DFT, with no Hubbard U or spin–orbit coupling. rev-vdW-DF2 made the structures, and the other functionals are single points on those. Each energy had a search for lower electronic states, and is extrapolated to no smearing. optB88-vdW is close kin to rev-vdW-DF2, so their agreement shows little, and RPBE has no dispersion, which leaves layered and molecular crystals strained or unbound. O is counted from the free molecule. Br is counted from the free molecule. This sort of solid hasn't been checked against measurements here."], "members": [{"member": "MoOBr4 in P-1 (2)", "rev-vdW-DF2": -1.021, "r²SCAN+rVV10": -1.091, "optB88-vdW": -1.103, "RPBE": -0.761}, {"member": "MoOBr3 in P2_1/c (14)", "rev-vdW-DF2": -1.155, "r²SCAN+rVV10": -1.266, "optB88-vdW": -1.244, "RPBE": -0.887}, {"member": "MoO2Br2 in Cc (9)", "rev-vdW-DF2": -1.487, "r²SCAN+rVV10": -1.546, "optB88-vdW": -1.573, "RPBE": -1.234}], "agreement": {"margin": 0.01, "all methods": {"on_each_member's_sign": {"agree": 3, "disagree": 0}, "on_each_pair's_order": {"agree": 3, "disagree": 0}}, "r²SCAN+rVV10 against rev-vdW-DF2": {"on_each_member's_sign": {"agree": 3, "disagree": 0}, "on_each_pair's_order": {"agree": 3, "disagree": 0}, "mean_difference": -0.08, "mean_absolute_difference_as_percent_of_the_mean_size": 6.6, "mean_absolute_difference_in_changes_between_members_as_percent_of_their_mean_size": 11.2}, "optB88-vdW against rev-vdW-DF2": {"on_each_member's_sign": {"agree": 3, "disagree": 0}, "on_each_pair's_order": {"agree": 3, "disagree": 0}, "mean_difference": -0.0857, "mean_absolute_difference_as_percent_of_the_mean_size": 7.0, "mean_absolute_difference_in_changes_between_members_as_percent_of_their_mean_size": 1.5}, "RPBE against rev-vdW-DF2": {"on_each_member's_sign": {"agree": 3, "disagree": 0}, "on_each_pair's_order": {"agree": 3, "disagree": 0}, "mean_difference": 0.26, "mean_absolute_difference_as_percent_of_the_mean_size": 21.3, "mean_absolute_difference_in_changes_between_members_as_percent_of_their_mean_size": 3.2}}}]}